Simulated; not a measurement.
{"series": "Interstitials at the coherent twin boundary on (1 1 1) in zinc-blende BP", "what_changes": "the guest", "about": "These values are gathered from the members' own records, and the series may have further members that aren't given here. A pair of members is compared in the methods that have both. The methods disagree on it if two put it in opposite orders, each by more than any stated margin, and it's otherwise too close to tell if one is within that margin. Signs are counted likewise. A percentage is null where the mean size is within the margin. Agreement between methods doesn't show that they're right.", "quantities": [{"quantity": "the segregation energy on the lowest site found in the fault's own layers, in eV", "methods_and_checks": [{"for": ["interstitial He, neutral"], "about": "Each energy is against a site far from the fault, and is negative where the fault binds the guest. r²SCAN relaxed a member in VASP 6.6.1, with plane waves and PAW, and any other functional is a single point on that structure, scaled to its own volume but for HSE06, which had one k-point and adds r²SCAN's change from that to its mesh. No segregation energy has been checked against a measurement. Any checks and tests that are quoted were made in another program, our DFT code, on like cells. On 33 cases in semiconductors, the two programs' segregation energies differed on average by 0.005 eV (2%) in r²SCAN and 0.004 (2%) in HSE06, and at most by 0.04 of 1.5 eV."}, {"for": ["interstitial Li, at a charge of +1", "interstitial Na, at a charge of +1", "interstitial Cu, at a charge of +1"], "about": "Each energy is against a site far from the fault, and is negative where the fault binds the guest. The fault is polar: in r²SCAN an electron's potential energy steps by −0.045 eV across it, as the height rises towards the cation face. So a positive guest lies 0.045 eV higher anywhere above the fault, until free carriers screen the step. Its energies are shifted to count from the crystal on the other side, with the repeated cell's own field taken out. Every method takes r²SCAN's step, so they agree more than they otherwise would. r²SCAN relaxed a member in VASP 6.6.1, with plane waves and PAW, and any other functional is a single point on that structure, scaled to its own volume but for HSE06, which had one k-point and adds r²SCAN's change from that to its mesh. No segregation energy has been checked against a measurement. Any checks and tests that are quoted were made in another program, our DFT code, on like cells. On 33 cases in semiconductors, the two programs' segregation energies differed on average by 0.005 eV (2%) in r²SCAN and 0.004 (2%) in HSE06, and at most by 0.04 of 1.5 eV."}], "members": [{"member": "interstitial He, neutral", "r2SCAN": -0.578, "HSE06": -0.551, "PBEsol": -0.522}, {"member": "interstitial Li, at a charge of +1", "r2SCAN": -0.001, "HSE06": 0.014, "PBEsol": -0.002}, {"member": "interstitial Na, at a charge of +1", "r2SCAN": -1.002, "HSE06": -0.981, "PBEsol": -0.969}, {"member": "interstitial Cu, at a charge of +1", "r2SCAN": 0.037, "HSE06": 0.04, "PBEsol": 0.043}], "agreement": {"margin": 0.01, "all methods": {"on_each_member's_sign": {"agree": 3, "disagree": 0, "too_close_to_tell": 1}, "on_each_pair's_order": {"agree": 6, "disagree": 0}}, "HSE06 against r2SCAN": {"on_each_member's_sign": {"agree": 3, "disagree": 0, "too_close_to_tell": 1}, "on_each_pair's_order": {"agree": 6, "disagree": 0}, "mean_difference": 0.0165, "mean_absolute_difference_as_percent_of_the_mean_size": 4.1, "mean_absolute_difference_in_changes_between_members_as_percent_of_their_mean_size": 2.1}, "PBEsol against r2SCAN": {"on_each_member's_sign": {"agree": 3, "disagree": 0, "too_close_to_tell": 1}, "on_each_pair's_order": {"agree": 6, "disagree": 0}, "mean_difference": 0.0235, "mean_absolute_difference_as_percent_of_the_mean_size": 5.9, "mean_absolute_difference_in_changes_between_members_as_percent_of_their_mean_size": 5.4}}}]}